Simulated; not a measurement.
{"material": "Cmcm CaAg(001) on P-6m2 GaSe(0001)", "family": "metals on semiconductors and insulators", "design": {"substrate": "GaSe", "film": "CaAg", "fit": 1}, "method": "One abrupt interface between two stoichiometric slabs in vacuum, at 0 K, with the film strained to the substrate. Indices are on the axes of each space group's standard setting. Each crystal was relaxed beforehand in r²SCAN+rVV10 in VASP. The learned potential PET-MAD ranked its faces and endings, and with D3 chose the arrangement, and but for magnetic metals and some other magnets set the film's thinning and inner displacements and each slab's far face, which DFT holds as they are. r²SCAN+rVV10 in our DFT code (PAW, 480 eV, dipole correction) relaxed up to 6 Å on each side of the interface, and the same atoms of each slab alone, for up to three pairs of endings. The values are those of the pair with the highest work of separation less the cost of its two cuts, which is the potential's less what the bare slabs gain in DFT. Band edges are those of the unstrained bulk crystals in HSE06, plus any spin–orbit shift from r²SCAN in VASP, lined up by the atoms' potentials in each slab's middle, and followed to the interface along any field there.", "check_against_measurements": {"summary": "The barriers were compared with published measurements on 249 pairs, whatever face was measured and with a pair's two barriers related by its measured gap, and were 0.45 eV off for electrons and 0.53 for holes (root mean square), with the largest misses on wide gaps. Their differences between two substrates under one metal beat predicting none, though for electrons only narrowly without the gaps of over 5 eV, but those between two metals on one substrate didn't: they were 0.44 eV off against 0.38, though 70% of those measured at 0.2 eV or more had the right sign. The works were compared with those of 62 pairs, mostly from liquid drops on ceramics or glass and then raised by 28% (the median by which the solid metals' calculated surface energies exceed their liquids' measured surface tensions), and were 0.76 J/m² too high on average, most of all on nitrides, SiC and diamond, and their differences were worse than predicting none (1.04 against 0.54 J/m²). The dipole is unchecked. Where two metals' barriers were calculated to differ by 0.65 eV or more, the measured difference was typically a third of that, so a ranking of metals is the calculation's, and may not hold in real contacts. The 25 electron barriers that were calculated at 0.6 eV or less, with 1.5 eV or more for holes, were 0.5 eV too low on average. About a fifth of the library was added after this comparison: most of its magnets, ordered alloys and semimetals, every crystal of over 24 atoms, and those with Pr, Nd or a noble gas. Eleven electron barriers with those metals, seven of them Cr's, were then 0.77 eV off, or 0.43 without Cr on BN, which was 2.2 eV too low. Three more were stopped unfinished.", "properties": {"electron barrier": {"bar": "missed, with an error in a change of substrate of 0.63 eV, against a bar of 0.40 and 1.31 for predicting no change", "least_change_taken_as_resolved": "0.65 eV"}, "hole barrier": {"bar": "missed, with an error in a change of substrate of 0.80 eV, against a bar of 0.40 and 1.71 for predicting no change", "least_change_taken_as_resolved": "0.8 eV"}}, "failed": {"a barrier's change between two metals on one substrate": "an error of 0.44 eV, against a bar of 0.40 and 0.38 for predicting no change", "work of separation": "an error in a change of 1.04 J/m², against a bar of 0.45 and 0.54 for predicting no change"}}, "known_limit": "Against measurements of liquid metals on crystals with a gap, this method's works of separation did worse than predicting no change. They are those of ideal, clean faces, and can be many times the measured ones, above all on diamond, SiC and nitrides.", "warnings": ["Nothing tests how far the two crystals would react in time, or whether this interface could be grown. Other faces, endings or oxygen contents can give very different values."], "caution": "Some of these results are doubtful; see the notes after them.", "substrate": {"formula": "GaSe", "space_group": "P-6m2", "lattice_lengths_A": [3.76, 3.76, 16.028], "face": "(0001)", "cells_in_the_ending": 1, "outer_planes_before_relaxing": "Se, Ga at 1.2 Å", "on_the_relaxed_bare_face": "each element's outermost atom lies at a depth of 0.0 Å for Se and 1.2 Å for Ga", "hse06_gap_eV": 1.78, "r2scan_rvv10_gap_without_spin_orbit_coupling_eV": 1.39, "spin_orbit_coupling_included": true, "bare_ionisation_energy_eV": 5.41, "bare_electron_affinity_eV": 3.63}, "film": {"formula": "CaAg", "space_group": "Cmcm", "lattice_lengths_A": [3.979, 11.276, 4.695], "face": "(001)", "cells_in_the_ending": 1, "outer_planes_before_relaxing": "CaAg, CaAg at 2.3 Å", "on_the_relaxed_bare_face": "each element's outermost atom lies at a depth of 0.0 Å for Ca and 0.1 Å for Ag", "note": "The lattice lengths are the unstrained crystal's, and the bare levels the strained film's.", "bare_work_function_eV": 3.21}, "fit": "5 cells of CaAg(001) on 9 of GaSe(0001), with [010] along [11-20], in 110.2 Å² and 194 atoms; the film is strained by +0.0% and −1.8% in the plane and +0.8% along its normal", "values": {"electron_barrier_eV": 0.22, "hole_barrier_eV": 1.56, "work_of_separation_J_per_m2": 0.54, "shortest_distance_across_A": 2.83, "interface_dipole_eV": -0.64}, "standard_errors": {"electron_barrier_eV": 0.2, "hole_barrier_eV": 0.2, "interface_dipole_eV": 0.2}, "definitions": {"electron_barrier_eV": "The substrate's conduction edge less the Fermi level.", "hole_barrier_eV": "The Fermi level less the substrate's valence edge.", "work_of_separation_J_per_m2": "The energy to part the interface into two relaxed slabs, with the film still strained.", "shortest_distance_across_A": "The shortest distance between an atom of the substrate and one of the film.", "interface_dipole_eV": "How far joining raises the film's levels against the substrate's, from where a common vacuum level puts them.", "standard_errors": "Rough allowances for tied endings, a field in a slab, charge in r²SCAN's bands or a semimetal's gap on the k-mesh. They aren't statistical, and leave out the method's own error."}, "search": ["the learned potential PET-MAD, with D3's dispersion, relaxed 32 placings of 2 pairs of endings, and has a work of separation of 0.70 J/m² for this one", "GaSe ends, before relaxing and in one cell of its face, in Se, Ga at 1.2 Å", "CaAg ends, before relaxing and in one cell of its face, in CaAg, CaAg at 2.3 Å"], "other_endings": ["in the same DFT with GaSe ending in another arrangement of the same planes, which ranks 0.00 J/m² behind: electron barrier 0.18 eV, hole barrier 1.60 eV, dipole −0.64 eV and work of separation 0.54 J/m², with a bare ionisation energy of 5.44 eV for GaSe and Ag–Se nearest across (its joined cell's furthest atom, of Ag, moved 0.21 Å; less sure, for charge in r²SCAN's own bands)", "another pair of endings ties with the first, in this ranking or in the potential's alone, so its values could have come first"], "bonding": "shortest distance across 2.83 Å (Ag–Se, the film's atom first); contacts within 1.17 times their covalent radii and 0.7 Å of both atoms' shortest: Ag–Se 2.7 per nm² at 2.83–3.09 Å, Ca–Se 7.3 per nm² at 2.98–3.24 Å", "structure": {"cell_A": [[11.279, 0.0, 0.0], [-5.64, 9.768, 0.0], [0.0, 0.0, 56.0]], "symbols": "Se Ga Ga Se Se Ga Ga Se Se Ga Ga Se Se Ga Ga Se Se Ga Ga Se Se Ga Ga Se Se Ga Ga Se Se Ga Ga Se Se Ga Ga Se Se Ga Ga Se Se Ga Ga Se Se Ga Ga Se Se Ga Ga Se Se Ga Ga Se Se Ga Ga Se Se Ga Ga Se Se Ga Ga Se Se Ga Ga Se Se Ga Ga Se Se Ga Ga Se Se Ga Ga Se Se Ga Ga Se Se Ga Ga Se Se Ga Ga Se Se Ga Ga Se Se Ga Ga Se Se Ga Ga Se Se Ga Ga Se Se Ga Ga Se Se Ga Ga Se Se Ga Ga Se Se Ga Ga Se Se Ga Ga Se Se Ga Ga Se Se Ga Ga Se Se Ga Ga Se Ca Ag Ca Ag Ca Ag Ca Ag Ca Ag Ca Ag Ca Ag Ca Ag Ca Ag Ca Ag Ca Ag Ca Ag Ca Ag Ca Ag Ca Ag Ca Ag Ca Ag Ca Ag Ca Ag Ca Ag Ca Ag Ca Ag Ca Ag Ca Ag Ca Ag", "substrate_atoms": 144, "positions_from_the_learned_potential_A": [[-0.0, 0.0, 7.57], [-0.0, 2.17, 8.73], [0.0, 2.17, 11.18], [0.0, 0.0, 12.34], [1.88, 1.09, 15.6], [0.0, 0.0, 16.76], [0.0, 0.0, 19.19], [1.88, 1.09, 20.35], [0.0, 0.0, 23.62], [0.0, 2.17, 24.78], [0.0, 2.17, 27.21], [0.0, 0.0, 28.36], [1.88, 1.09, 31.63], [5.64, 9.76, 32.74], [-0.02, 0.03, 35.2], [1.87, 1.06, 36.46], [-1.88, 3.26, 7.57], [-1.88, 5.43, 8.73], [-1.88, 5.43, 11.18], [-1.88, 3.26, 12.34], [0.0, 4.34, 15.6], [-1.88, 3.26, 16.76], [-1.88, 3.26, 19.19], [0.0, 4.34, 20.35], [-1.88, 3.26, 23.62], [-1.88, 5.43, 24.78], [-1.88, 5.43, 27.21], [-1.88, 3.26, 28.36], [0.0, 4.34, 31.63], [9.39, 3.25, 32.77], [9.41, 3.24, 35.24], [0.01, 4.36, 36.39], [-3.76, 6.52, 7.57], [-3.76, 8.69, 8.73], [-3.76, 8.68, 11.18], [-3.76, 6.51, 12.34], [-1.88, 7.6, 15.6], [-3.76, 6.51, 16.76], [-3.76, 6.51, 19.19], [-1.88, 7.6, 20.35], [-3.76, 6.51, 23.62], [-3.76, 8.68, 24.78], [-3.76, 8.68, 27.21], [-3.76, 6.51, 28.36], [-1.88, 7.6, 31.63], [7.52, 6.51, 32.76], [7.52, 6.49, 35.23], [-1.87, 7.6, 36.44], [3.76, 0.0, 7.57], [3.76, 2.17, 8.73], [3.76, 2.17, 11.18], [3.76, -0.0, 12.34], [5.64, 1.09, 15.6], [3.76, -0.0, 16.76], [3.76, -0.0, 19.19], [5.64, 1.09, 20.35], [3.76, -0.0, 23.62], [3.76, 2.17, 24.78], [3.76, 2.17, 27.21], [3.76, -0.0, 28.36], [5.64, 1.09, 31.63], [-1.88, 9.77, 32.76], [-1.9, 9.76, 35.22], [5.65, 1.08, 36.38], [1.88, 3.26, 7.57], [1.88, 5.43, 8.73], [1.88, 5.43, 11.18], [1.88, 3.26, 12.34], [3.76, 4.34, 15.6], [1.88, 3.26, 16.76], [1.88, 3.26, 19.19], [3.76, 4.34, 20.35], [1.88, 3.26, 23.62], [1.88, 5.43, 24.78], [1.88, 5.43, 27.21], [1.88, 3.26, 28.36], [3.76, 4.34, 31.63], [1.89, 3.26, 32.78], [1.92, 3.24, 35.26], [3.8, 4.32, 36.53], [-0.0, 6.52, 7.57], [-0.0, 8.69, 8.73], [0.0, 8.68, 11.18], [0.0, 6.51, 12.34], [1.88, 7.6, 15.6], [0.0, 6.51, 16.76], [0.0, 6.51, 19.19], [1.88, 7.6, 20.35], [0.0, 6.51, 23.62], [0.0, 8.68, 24.78], [0.0, 8.68, 27.21], [0.0, 6.51, 28.36], [1.88, 7.6, 31.63], [-0.0, 6.51, 32.74], [0.02, 6.56, 35.19], [1.86, 7.59, 36.48], [7.52, 0.0, 7.57], [7.52, 2.17, 8.73], [7.52, 2.17, 11.18], [7.52, -0.0, 12.34], [9.4, 1.09, 15.6], [7.52, -0.0, 16.76], [7.52, -0.0, 19.19], [9.4, 1.09, 20.35], [7.52, -0.0, 23.62], [7.52, 2.17, 24.78], [7.52, 2.17, 27.21], [7.52, -0.0, 28.36], [9.4, 1.09, 31.63], [7.52, 0.0, 32.78], [1.93, 9.74, 35.25], [9.43, 1.09, 36.51], [5.64, 3.26, 7.57], [5.64, 5.43, 8.73], [5.64, 5.43, 11.18], [5.64, 3.26, 12.34], [7.52, 4.34, 15.6], [5.64, 3.26, 16.76], [5.64, 3.26, 19.19], [7.52, 4.34, 20.35], [5.64, 3.26, 23.62], [5.64, 5.43, 24.78], [5.64, 5.43, 27.21], [5.64, 3.26, 28.36], [7.52, 4.34, 31.63], [5.64, 3.26, 32.76], [5.64, 3.28, 35.21], [7.52, 4.34, 36.45], [3.76, 6.52, 7.57], [3.76, 8.69, 8.73], [3.76, 8.68, 11.18], [3.76, 6.51, 12.34], [5.64, 7.6, 15.6], [3.76, 6.51, 16.76], [3.76, 6.51, 19.19], [5.64, 7.6, 20.35], [3.76, 6.51, 23.62], [3.76, 8.68, 24.78], [3.76, 8.68, 27.21], [3.76, 6.51, 28.36], [5.64, 7.6, 31.63], [3.75, 6.51, 32.78], [3.73, 6.47, 35.26], [5.62, 7.59, 36.46], [5.41, 5.58, 48.43], [2.24, 5.57, 48.4], [2.93, 3.62, 46.15], [6.1, 3.63, 46.15], [5.34, 5.59, 43.82], [2.17, 5.57, 43.82], [2.92, 3.62, 41.53], [6.1, 3.72, 41.46], [5.48, 5.59, 39.0], [2.31, 5.54, 39.25], [-0.23, 3.62, 48.43], [7.88, 3.62, 48.4], [8.57, 1.67, 46.15], [0.46, 1.67, 46.15], [-0.29, 3.63, 43.82], [7.81, 3.61, 43.82], [8.56, 1.66, 41.55], [0.46, 1.59, 41.47], [-0.23, 3.61, 39.28], [7.91, 3.59, 39.28], [5.41, 1.67, 48.43], [2.24, 1.67, 48.4], [-2.71, 9.48, 46.15], [0.46, 9.49, 46.15], [5.34, 1.68, 43.82], [2.17, 1.66, 43.82], [-2.68, 9.47, 41.55], [0.48, 9.39, 41.46], [5.38, 1.67, 39.3], [2.26, 1.62, 39.28], [5.41, 9.48, 48.43], [2.24, 9.48, 48.4], [2.93, 7.53, 46.15], [6.1, 7.53, 46.15], [5.34, 9.49, 43.82], [2.17, 9.47, 43.82], [3.0, 7.52, 41.5], [6.12, 7.54, 41.4], [5.41, 9.49, 38.99], [2.29, 9.52, 39.27], [-0.23, 7.53, 48.43], [-3.4, 7.53, 48.4], [-2.71, 5.57, 46.15], [0.46, 5.58, 46.15], [-0.29, 7.54, 43.82], [-3.47, 7.52, 43.82], [-2.69, 5.6, 41.51], [0.49, 5.66, 41.46], [-0.17, 7.51, 39.03], [-3.31, 7.62, 39.26]], "relaxed_positions_A": [[-0.0, 0.0, 7.57], [-0.0, 2.17, 8.73], [0.0, 2.17, 11.18], [0.0, 0.0, 12.34], [1.88, 1.09, 15.6], [0.0, 0.0, 16.76], [0.0, 0.0, 19.19], [1.88, 1.09, 20.35], [0.0, 0.0, 23.62], [0.0, 2.17, 24.78], [0.0, 2.17, 27.21], [0.0, 0.0, 28.36], [1.88, 1.09, 31.63], [5.64, 9.76, 32.77], [0.01, 0.04, 35.21], [1.89, 1.06, 36.49], [-1.88, 3.26, 7.57], [-1.88, 5.43, 8.73], [-1.88, 5.43, 11.18], [-1.88, 3.26, 12.34], [0.0, 4.34, 15.6], [-1.88, 3.26, 16.76], [-1.88, 3.26, 19.19], [0.0, 4.34, 20.35], [-1.88, 3.26, 23.62], [-1.88, 5.43, 24.78], [-1.88, 5.43, 27.21], [-1.88, 3.26, 28.36], [0.0, 4.34, 31.63], [9.4, 3.25, 32.79], [9.44, 3.21, 35.24], [0.03, 4.37, 36.37], [-3.76, 6.52, 7.57], [-3.76, 8.69, 8.73], [-3.76, 8.68, 11.18], [-3.76, 6.51, 12.34], [-1.88, 7.6, 15.6], [-3.76, 6.51, 16.76], [-3.76, 6.51, 19.19], [-1.88, 7.6, 20.35], [-3.76, 6.51, 23.62], [-3.76, 8.68, 24.78], [-3.76, 8.68, 27.21], [-3.76, 6.51, 28.36], [-1.88, 7.6, 31.63], [7.52, 6.52, 32.79], [7.56, 6.47, 35.24], [-1.85, 7.6, 36.45], [3.76, 0.0, 7.57], [3.76, 2.17, 8.73], [3.76, 2.17, 11.18], [3.76, 0.0, 12.34], [5.64, 1.09, 15.6], [3.76, 0.0, 16.76], [3.76, 0.0, 19.19], [5.64, 1.09, 20.35], [3.76, 0.0, 23.62], [3.76, 2.17, 24.78], [3.76, 2.17, 27.21], [3.76, 0.0, 28.36], [5.64, 1.09, 31.63], [-1.88, 9.77, 32.78], [-1.89, 9.75, 35.22], [5.66, 1.08, 36.34], [1.88, 3.26, 7.57], [1.88, 5.43, 8.73], [1.88, 5.43, 11.18], [1.88, 3.26, 12.34], [3.76, 4.34, 15.6], [1.88, 3.26, 16.76], [1.88, 3.26, 19.19], [3.76, 4.34, 20.35], [1.88, 3.26, 23.62], [1.88, 5.43, 24.78], [1.88, 5.43, 27.21], [1.88, 3.26, 28.36], [3.76, 4.34, 31.63], [1.89, 3.26, 32.8], [1.94, 3.22, 35.26], [3.81, 4.33, 36.53], [-0.0, 6.52, 7.57], [-0.0, 8.69, 8.73], [0.0, 8.68, 11.18], [0.0, 6.51, 12.34], [1.88, 7.6, 15.6], [0.0, 6.51, 16.76], [0.0, 6.51, 19.19], [1.88, 7.6, 20.35], [0.0, 6.51, 23.62], [0.0, 8.68, 24.78], [0.0, 8.68, 27.21], [0.0, 6.51, 28.36], [1.88, 7.6, 31.63], [0.0, 6.51, 32.76], [0.04, 6.57, 35.19], [1.88, 7.58, 36.51], [7.52, 0.0, 7.57], [7.52, 2.17, 8.73], [7.52, 2.17, 11.18], [7.52, 0.0, 12.34], [9.4, 1.09, 15.6], [7.52, 0.0, 16.76], [7.52, 0.0, 19.19], [9.4, 1.09, 20.35], [7.52, 0.0, 23.62], [7.52, 2.17, 24.78], [7.52, 2.17, 27.21], [7.52, 0.0, 28.36], [9.4, 1.09, 31.63], [7.52, 0.0, 32.79], [1.96, 9.71, 35.25], [9.44, 1.07, 36.53], [5.64, 3.26, 7.57], [5.64, 5.43, 8.73], [5.64, 5.43, 11.18], [5.64, 3.26, 12.34], [7.52, 4.34, 15.6], [5.64, 3.26, 16.76], [5.64, 3.26, 19.19], [7.52, 4.34, 20.35], [5.64, 3.26, 23.62], [5.64, 5.43, 24.78], [5.64, 5.43, 27.21], [5.64, 3.26, 28.36], [7.52, 4.34, 31.63], [5.64, 3.26, 32.77], [5.66, 3.3, 35.2], [7.54, 4.32, 36.47], [3.76, 6.52, 7.57], [3.76, 8.69, 8.73], [3.76, 8.68, 11.18], [3.76, 6.51, 12.34], [5.64, 7.6, 15.6], [3.76, 6.51, 16.76], [3.76, 6.51, 19.19], [5.64, 7.6, 20.35], [3.76, 6.51, 23.62], [3.76, 8.68, 24.78], [3.76, 8.68, 27.21], [3.76, 6.51, 28.36], [5.64, 7.6, 31.63], [3.75, 6.51, 32.8], [3.75, 6.46, 35.26], [5.65, 7.58, 36.45], [5.42, 5.57, 48.4], [2.25, 5.57, 48.37], [2.94, 3.62, 46.12], [6.11, 3.62, 46.13], [5.35, 5.58, 43.8], [2.18, 5.56, 43.79], [2.93, 3.62, 41.49], [6.13, 3.71, 41.42], [5.5, 5.62, 38.98], [2.31, 5.54, 39.19], [-0.22, 3.62, 48.4], [7.89, 3.61, 48.37], [8.58, 1.66, 46.12], [0.47, 1.67, 46.13], [-0.29, 3.63, 43.8], [7.82, 3.61, 43.79], [8.56, 1.66, 41.5], [0.48, 1.58, 41.43], [-0.21, 3.61, 39.25], [7.91, 3.6, 39.23], [5.42, 1.66, 48.4], [2.25, 1.66, 48.37], [-2.7, 9.48, 46.12], [0.47, 9.48, 46.13], [5.35, 1.67, 43.8], [2.18, 1.65, 43.79], [-2.67, 9.47, 41.51], [0.51, 9.4, 41.42], [5.4, 1.67, 39.25], [2.27, 1.62, 39.24], [5.42, 9.48, 48.4], [2.25, 9.48, 48.37], [2.94, 7.52, 46.12], [6.11, 7.53, 46.13], [5.35, 9.49, 43.8], [2.18, 9.47, 43.79], [3.01, 7.53, 41.45], [6.16, 7.55, 41.36], [5.45, 9.48, 38.97], [2.29, 9.51, 39.2], [-0.22, 7.52, 48.4], [-3.39, 7.52, 48.37], [-2.7, 5.57, 46.12], [0.47, 5.57, 46.13], [-0.29, 7.53, 43.8], [-3.46, 7.51, 43.79], [-2.68, 5.61, 41.47], [0.52, 5.66, 41.42], [-0.13, 7.52, 39.02], [-3.3, 7.62, 39.18]], "largest_force_eV_per_A": 0.029}, "notes_on_the_results": {"warnings": ["The Fermi level has reached r²SCAN's own conduction band, whose carriers hold it back, so the barriers are less sure. The edges are read just behind the relaxed atoms."]}, "run_times": ["structure search with the learned potential PET-MAD and D3 (194 atoms): 171 s on 16 vCPUs (AMD EPYC).", "r²SCAN+rVV10 potentials and edges of a bulk crystal in our DFT code (8 atoms): 5 s on 16 vCPUs (AMD EPYC).", "HSE06 band edges of a bulk crystal in our DFT code (8 atoms): 9 s on 16 vCPUs (AMD EPYC).", "r²SCAN+rVV10 relaxation of a slab in our DFT code, 4 runs (144 to 194 atoms): 107 to 2,018 s each on 16 vCPUs (AMD EPYC, Intel Xeon).", "r²SCAN+rVV10 single point of a slab in our DFT code, 4 runs (144 to 194 atoms): 79 to 725 s each on 60 vCPUs (AMD EPYC, Intel Xeon).", "r²SCAN+rVV10 relaxation of a slab in our DFT code (50 atoms): 417 s on 16 vCPUs (Intel Xeon).", "r²SCAN+rVV10 single point of a slab in our DFT code (50 atoms): 395 s on 16 vCPUs (Intel Xeon)."]}